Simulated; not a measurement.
{"reaction": "SnCl4 + AlI3 → SnCl3I + AlClI2", "what": "Exchange of ligands in the gas: Cl on Sn changes places with I on the Al of AlI3.", "about": "One reaction of two uncharged molecules in the gas. The first is a precursor for atomic layer or chemical vapour deposition, a fragment of one or the product of its earlier exchanges, and the other a co-reactant, etchant, by-product or radical that it may meet. Such reactions run where doses overlap, and are only analogues of those on a surface. The reaction was listed by rule, so the same pair may react faster in another way, and its molecules may never have been made. Each is taken as a monomer, though some, such as BH3 and many of Al's, dimerise. Formulas show which atoms are joined, and no multiple bonds.", "method": {"program": "PySCF 2.15.1, in Gaussian basis sets with density fitting. Elements beyond Kr have scalar-relativistic core potentials, and lighter ones no relativity.", "search": "The learned potential OrbMol-v2 searched each molecule's shapes, conformers and spins. It sought the path from random guesses with the bonds half made, and by drawing the free molecules together, and followed each saddle down on both sides. Isomers of one complex are taken to interconvert freely.", "structures": "The lowest few forms of each molecule and the lowest path's saddles were relaxed in ωB97X-D3(BJ), in def2-TZVP with def2-SVP on C and H. So were that path's intermediates, and the reactants' complex and the deepest one where the potential binds them by over 34 kJ/mol, in one whole spin. That functional also gave the harmonic vibrations (by finite differences), the dipoles, the Mayer bond orders and the Hirshfeld charges, whose free atoms are spherical, spin-restricted Hartree–Fock ones.", "energies": "Single points on those structures in def2-TZVPD, with no counterpoise correction. ωB97M-V is the main method, and each molecule has the spin that is lowest in it. Open shells are unrestricted, and so is a singlet saddle, pair's complex or molecule with a partly filled d shell, where ωB97X-D3(BJ) finds that lower. Those states were tested for stability only in that functional, from which the others start. The d⁰ molecules of Cr, Ru and Os were tested too, unless a doubt says otherwise, but are taken as open shells only where all four functionals prefer that by 8 kJ/mol or more, since exact exchange favours it. Other singlet molecules are restricted and untested. r²SCAN has no exact exchange, and usually puts barriers too low. Spin–orbit coupling is left out, but for the levels of free O, OH and halogen atoms, which are from separate first-order PBE0 runs in our DFT code.", "CCSD(T)": "On restricted Hartree–Fock orbitals with a frozen core, in def2-TZVPP, plus MP2's change on going to def2-QZVPP. It isn't extrapolated to a complete basis. Transition metals' outer s and p shells, and the d shells of Ga to Br and In to I, are correlated in these valence bases with no counterpoise correction, which overbinds their saddles and complexes (by up to 26 kJ/mol, or 39%, in a few tests in MP2).", "thermal_terms": "Ideal gases at 1 bar, of rigid rotors with unscaled harmonic vibrations, each in one conformer. The entropy of modes under about 100 cm⁻¹ is damped by Grimme's formula. All the methods share these terms."}, "known_errors": ["Against measurements on small molecules, ωB97M-V missed three of our five marks. Its reaction enthalpies are off by 7 kJ/mol on average (8%) in 27 cases with no transition metal, which passed, and by 20 (24%) in 14 with one, which missed. Its 16 rates of abstraction are off threefold on average, which passed. Its 12 other rates are off twentyfold, and their changes between like cases by 106%, which missed. The worst are its only two of transition metals: Ti(NMe2)4 with NH3 is ten million times too slow, for no known reason, and Fe(CO)4 with H2, which changes spin, 20,000 times too fast. Its 20 activation energies are off by 7 kJ/mol (42%), which missed. In that order CCSD(T), which lacks that Ti case, is off by 6%, 16%, elevenfold, eightfold and 21%. Four more cases have no calculated rate. Nearly all the rates are of silanes and germanes, and none is of Mo, W, Ru, Rh or Ir, nor of an exchange between centres, a silylation, an addition to an oxo or a transfer of O.", "In 47 random cases with a rate, most of them small, a separate search from other random starts gave one over ten times higher in 1 (2%), by 300,000 times, and over ten times lower in 2.", "DFT refines only the potential's lowest saddle for a stage, unless that fails. "], "molecules": {"SnCl4": {"spin": "singlet", "reacting_bonds": ["Sn–Cl 2.28 Å, order 1.04"], "charges_e": ["Sn +0.56"], "dipole_D": 0.02, "symmetry_number": 12}, "AlI3": {"spin": "singlet", "reacting_bonds": ["Al–I 2.43 Å, order 1.29"], "charges_e": ["Al +0.35"], "dipole_D": 0.01, "symmetry_number": 6}, "SnCl3I": {"spin": "singlet", "reacting_bonds": ["Sn–I 2.59 Å, order 1.11"], "charges_e": ["Sn +0.49"], "dipole_D": 1.53, "symmetry_number": 3}, "AlClI2": {"spin": "singlet", "reacting_bonds": ["Al–Cl 2.07 Å, order 1.26"], "charges_e": ["Al +0.41"], "dipole_D": 0.55, "symmetry_number": 2}}, "reaction_enthalpy_at_298_K_kJ_mol": {"ωB97M-V": -33.3, "PW6B95-D3(BJ)": -33.2, "PBE0-D3(BJ)": -31.7, "r²SCAN-D4": -33.6, "CCSD(T)": -32.7, "range": "1.9 kJ/mol, 6% of their mean size", "signs": "agree"}, "of_which_zero_point_kJ_mol": 0.0, "reaction_entropy_at_298_K_J_mol_K": 21.0, "ωB97M-V_reaction_free_energy_at_1_bar_kJ_mol": {"100 °C": -41.1, "200 °C": -43.2, "300 °C": -45.3, "400 °C": -47.4}, "paths": [{"whole_spin": "singlet", "tries": 192, "path": "The lowest found, which DFT didn't confirm whole, so it has no rate. A lower one may exist.", "stages": [{"no_saddle_in_DFT": "The potential has one between the reactants' complex and the products' complex. DFT converged no saddle from it.", "electronic_energy_of_the_potentials_saddle_over_the_free_reactants_kJ_mol": {"ωB97M-V": -35.6, "PW6B95-D3(BJ)": -45.3, "PBE0-D3(BJ)": -45.6, "r²SCAN-D4": -40.2, "range": "10.0 kJ/mol, 24% of their mean size", "signs": "agree"}}], "lowest_complexes_found": [{"what": "the products' complex", "enthalpy_over_the_free_reactants_at_298_K_kJ_mol": {"ωB97M-V": -75.4, "PW6B95-D3(BJ)": -80.2, "PBE0-D3(BJ)": -76.6, "r²SCAN-D4": -70.2, "range": "10.0 kJ/mol, 13% of their mean size", "signs": "agree"}, "entropy_at_298_K_J_mol_K": -157.1, "parting": ["Sn–Cl 2.98 Å, order 0.27", "Al–I 4.42 Å, order 0.00"], "forming": ["Sn–I 2.58 Å, order 1.17", "Al–Cl 2.15 Å, order 0.96"], "other_bonds_between_the_two": ["Cl–Al 2.35 Å, order 0.57"], "charge_on_the_first_reactants_atoms_e": 0.01}, {"what": "the reactants' complex", "enthalpy_over_the_free_reactants_at_298_K_kJ_mol": {"ωB97M-V": -27.1, "PW6B95-D3(BJ)": -36.5, "PBE0-D3(BJ)": -36.0, "r²SCAN-D4": -28.0, "range": "9.4 kJ/mol, 29% of their mean size", "signs": "agree"}, "entropy_at_298_K_J_mol_K": -151.5, "parting": ["Sn–Cl 2.50 Å, order 0.60", "Al–I 2.57 Å, order 0.76"], "forming": ["Sn–I 2.87 Å, order 0.66", "Al–Cl 2.27 Å, order 0.69"], "charge_on_the_first_reactants_atoms_e": -0.01}]}], "run_times": ["search over shapes, conformers and spins, with the learned potential OrbMol-v2, 4 runs (4 to 5 atoms): 13 to 22 s each on 4 vCPUs (AMD EPYC, Intel Xeon).", "ωB97X-D3(BJ) relaxations and vibrations, and single points in four functionals, in PySCF, 4 runs (4 to 5 atoms): 91 to 232 s each on 8 vCPUs (AMD EPYC, Intel Xeon).", "search for a reaction's path, with the learned potential OrbMol-v2, 2 runs (9 atoms): 133 to 173 s each on 16 vCPUs (AMD EPYC, Intel Xeon).", "ωB97X-D3(BJ) saddle search and vibrations, and single points in four functionals, in PySCF (9 atoms): 7,317 s on 16 vCPUs (AMD EPYC).", "ωB97X-D3(BJ) relaxation of a complex, its vibrations, and single points in four functionals, in PySCF, 2 runs (9 atoms): 1,451 to 1,819 s each on 16 vCPUs (AMD EPYC, Intel Xeon).", "CCSD(T) in a triple-zeta basis, and MP2 in that and a quadruple-zeta one, in PySCF, 4 runs (4 to 5 atoms): 207 to 615 s each on 8 vCPUs (AMD EPYC, Intel Xeon)."]}